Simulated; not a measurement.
{"formula": "La5Sn2P2", "space_group": "Cmce", "property": "plasma frequency and Fermi velocity", "method": {"name": "r²SCAN+rVV10", "program": "The DFT code and BoltzTraP2 26.3.1", "known_error": "In our tests on 28 metals, its plasma frequencies missed the measured ones by 13% in the median and were mostly too high, most of all in the magnets Fe and FeSn, at 1.7 and 2.6 times the measured."}, "notes": ["BoltzTraP2 interpolated the bands from 558 irreducible k-points. The sums over the Fermi surface are at 300 K, without spin–orbit coupling. The plasma frequency is Drude's, unscreened. All electrons are taken to have one mean free path λ, which isn't calculated. Correlations that make electrons heavier are left out."], "values": {"plasma_frequency_eV": 1.73, "rms_fermi_velocity_1e5_m_per_s": 2.13, "resistivity_times_mean_free_path_1e-16_ohm_m2": 36.9, "lowest_plasma_frequency_eV": 1.51, "highest_plasma_frequency_eV": 1.89, "resistivity_times_mean_free_path_along_best_axis_1e-16_ohm_m2": 31.3, "resistivity_times_mean_free_path_along_worst_axis_1e-16_ohm_m2": 46.5}, "structure": {"cell": {"a": 15.366, "b": 8.185, "c": 8.363}, "sites": [["La", "4a", 0, 0, 0], ["La", "16g", 0.1498, 0.1756, 0.3372], ["Sn", "8f", 0, 0.125, 0.627], ["P", "8d", 0.1976, 0, 0]], "relaxed_in": "r²SCAN+rVV10", "starting_structure": "a guess, made by putting other elements into a known structure and scaling its cell"}, "ground_state": {"method": "r²SCAN+rVV10", "program": "dft", "energy_above_hull_meV_per_atom": 75, "magnetic_order": "none"}, "notes_on_the_results": {"notes": ["The plasma frequency is 1.89 eV along b, 1.76 along a and 1.51 along c, with a root mean square of 1.73. On their own k-mesh, these sums have 0.73 states per eV and atom at the Fermi level.", "The resistivity times λ is 31.3 × 10⁻¹⁶ Ω m² along b, 36.0 along a and 46.5 along c, with a harmonic mean of 36.9."]}, "run_times": {"this_property": ["r²SCAN+rVV10 single point with band energies, 7 runs (18 atoms, 90 k-points): from 23 s (bands at 36 k-points) to 1.9 min (bands at 320 k-points) on 16 vCPUs, summing to 7.3 min.", "BoltzTraP2, band interpolation and Boltzmann transport, 4 runs (18 atoms, 8 bands): from 2 s (36 irreducible k-points) to 3 s (558 irreducible k-points) on 4 vCPUs (AMD EPYC), summing to 9 s.", "Together these used 2.0 vCPU-hours."]}}